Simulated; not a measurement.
{"formula": "LaCuAl2Si", "space_group": "I4mm", "property": "Bader charges", "method": {"name": "r²SCAN, with Bader's analysis of the density", "program": "our DFT code", "known_error": "In our tests on over 100 crystals, our DFT code's and VASP's mean charges of an element differed by 0.01 e in the median, and by about 0.3 e at most, in perchlorates, where our DFT code's match a calculation with all the electrons."}, "notes": ["A Bader charge is not an oxidation state: in a salt it's usually smaller, and in an alloy it also counts how the atoms share the space.", "Our own script averages the atoms' charges, and gives any maximum of the density on a bond between two like atoms of a non-metal or metalloid to those atoms.", "Electrons between the atoms, as in an electride, count as an atom's unless the density has a maximum there."], "structure": {"cell": {"a": 4.21, "c": 10.526}, "sites": [["La", "2a", 0, 0, 0], ["Cu", "2a", 0, 0, 0.3698], ["Al", "4b", 0, 0.5, 0.2482], ["Si", "2a", 0, 0, 0.5946]], "relaxed_in": "r²SCAN", "starting_structure": "a guess, made by putting other elements into another crystal's structure, and relaxing or resizing it with learned potentials"}, "values": {"mean_charges_e": {"La": 1.41, "Cu": -1.96, "Al": 1.25, "Si": -1.94}, "mean_basin_volumes_Å3": {"La": 21.7, "Cu": 23.2, "Al": 10.8, "Si": 26.6}}, "ground_state": {"method": "r²SCAN", "program": "our DFT code", "energy_above_hull_meV_per_atom": 1, "magnetic_order": "none"}, "run_times": {"this_property": ["Our DFT code, r²SCAN single point with Bader charges (5 atoms, 972 k-points): 19 s on 4 vCPUs (AMD EPYC)."]}}